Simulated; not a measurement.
{"material": "Pm-3n W(100) on Fm-3m TbN(100)", "family": "metals on semiconductors and insulators", "design": {"substrate": "TbN", "film": "W Pm-3n", "fit": 1}, "method": "One abrupt interface between two stoichiometric slabs in vacuum, at 0 K, with the film strained to the substrate. Indices are on the axes of each space group's standard setting. Each crystal was relaxed beforehand in r²SCAN+rVV10 in VASP. The learned potential PET-MAD ranked its faces and endings, and with D3 chose the arrangement, and but for magnetic metals and some other magnets set the film's thinning and inner displacements and each slab's far face, which DFT holds as they are. r²SCAN+rVV10 in our DFT code (PAW, 480 eV, dipole correction) relaxed up to 6 Å on each side of the interface, and the same atoms of each slab alone, for up to three pairs of endings. The values are those of the pair with the highest work of separation less the cost of its two cuts, which is the potential's less what the bare slabs gain in DFT. Band edges are those of the unstrained bulk crystals in HSE06, plus any spin–orbit shift from r²SCAN in VASP, lined up by the atoms' potentials in each slab's middle, and followed to the interface along any field there.", "check_against_measurements": {"summary": "The barriers were compared with published measurements on 249 pairs, whatever face was measured and with a pair's two barriers related by its measured gap, and were 0.45 eV off for electrons and 0.53 for holes (root mean square), with the largest misses on wide gaps. Their differences between two substrates under one metal beat predicting none, though for electrons only narrowly without the gaps of over 5 eV, but those between two metals on one substrate didn't: they were 0.44 eV off against 0.38, though 70% of those measured at 0.2 eV or more had the right sign. The works were compared with those of 62 pairs, mostly from liquid drops on ceramics or glass and then raised by 28% (the median by which the solid metals' calculated surface energies exceed their liquids' measured surface tensions), and were 0.76 J/m² too high on average, most of all on nitrides, SiC and diamond, and their differences were worse than predicting none (1.04 against 0.54 J/m²). The dipole is unchecked. Where two metals' barriers were calculated to differ by 0.65 eV or more, the measured difference was typically a third of that, so a ranking of metals is the calculation's, and may not hold in real contacts. The 25 electron barriers that were calculated at 0.6 eV or less, with 1.5 eV or more for holes, were 0.5 eV too low on average. About a fifth of the library was added after this comparison: most of its magnets, ordered alloys and semimetals, every crystal of over 24 atoms, and those with Pr, Nd or a noble gas. Eleven electron barriers with those metals, seven of them Cr's, were then 0.77 eV off, or 0.43 without Cr on BN, which was 2.2 eV too low. Three more were stopped unfinished.", "properties": {"electron barrier": {"bar": "missed, with an error in a change of substrate of 0.63 eV, against a bar of 0.40 and 1.31 for predicting no change", "least_change_taken_as_resolved": "0.65 eV"}, "hole barrier": {"bar": "missed, with an error in a change of substrate of 0.80 eV, against a bar of 0.40 and 1.71 for predicting no change", "least_change_taken_as_resolved": "0.8 eV"}}, "failed": {"a barrier's change between two metals on one substrate": "an error of 0.44 eV, against a bar of 0.40 and 0.38 for predicting no change", "work of separation": "an error in a change of 1.04 J/m², against a bar of 0.45 and 0.54 for predicting no change"}}, "known_limit": "Against measurements of liquid metals on crystals with a gap, this method's works of separation did worse than predicting no change. They are those of ideal, clean faces, and can be many times the measured ones, above all on diamond, SiC and nitrides. Where our DFT code holds a lanthanide's 4f shell in the core, it uses pslibrary's PAW files with an added f projector. That projector was set by agreement with VASP, so a repeat in VASP isn't wholly independent.", "warnings": ["The 4f electrons of Tb are held in the core, as for a trivalent atom, by pslibrary's PAW files with an added f projector that was set by agreement with VASP.", "Nothing tests how far the two crystals would react in time, or whether this interface could be grown. Other faces, endings or oxygen contents can give very different values."], "caution": "Some of these results are doubtful; see the notes after them.", "substrate": {"formula": "TbN", "space_group": "Fm-3m", "lattice_lengths_A": [4.916, 4.916, 4.916], "face": "(100)", "cells_in_the_ending": 1, "outer_planes_before_relaxing": "TbN, TbN at 2.5 Å", "on_the_relaxed_bare_face": "each element's outermost atom lies at a depth of 0.0 Å for Tb and 0.1 Å for N", "hse06_gap_eV": 0.73, "r2scan_rvv10_gap_without_spin_orbit_coupling_eV": 0.28, "spin_orbit_coupling_included": true, "bare_ionisation_energy_eV": 3.83, "bare_electron_affinity_eV": 3.1}, "film": {"formula": "W", "space_group": "Pm-3n", "lattice_lengths_A": [5.037, 5.037, 5.037], "face": "(100)", "cells_in_the_ending": 1, "outer_planes_before_relaxing": "W₃, W at 1.3 Å, W₃ at 2.5 Å", "note": "The lattice lengths are the unstrained crystal's, and the bare levels the strained film's.", "bare_work_function_eV": 5.25}, "fit": "1 cell of W(100) on 2 of TbN(100), with [001] along [001], in 24.2 Å² and 56 atoms; the film is strained by −2.4% and −2.4% in the plane and +1.6% along its normal", "values": {"electron_barrier_eV": -0.32, "hole_barrier_eV": 1.05, "work_of_separation_J_per_m2": 3.63, "shortest_distance_across_A": 2.01, "interface_dipole_eV": 2.47}, "standard_errors": {"electron_barrier_eV": 0.32, "hole_barrier_eV": 0.32, "interface_dipole_eV": 0.32}, "definitions": {"electron_barrier_eV": "The substrate's conduction edge less the Fermi level.", "hole_barrier_eV": "The Fermi level less the substrate's valence edge.", "work_of_separation_J_per_m2": "The energy to part the interface into two relaxed slabs, with the film still strained.", "shortest_distance_across_A": "The shortest distance between an atom of the substrate and one of the film.", "interface_dipole_eV": "How far joining raises the film's levels against the substrate's, from where a common vacuum level puts them.", "standard_errors": "Rough allowances for tied endings, a field in a slab, charge in r²SCAN's bands or a semimetal's gap on the k-mesh. They aren't statistical, and leave out the method's own error."}, "search": ["the learned potential PET-MAD, with D3's dispersion, relaxed 32 placings of 2 pairs of endings, and has a work of separation of 3.74 J/m² for this one", "TbN ends, before relaxing and in one cell of its face, in TbN, TbN at 2.5 Å", "W ends, before relaxing and in one cell of its face, in W₃, W at 1.3 Å, W₃ at 2.5 Å", "the potential has no spin, and was given Y in place of Tb"], "other_endings": ["in the same DFT with W ending in W, W₃ at 1.3 Å, W at 2.5 Å, which ranks 0.82 J/m² behind: electron barrier −0.25 eV, hole barrier 0.97 eV, dipole +1.50 eV and work of separation 2.79 J/m², with a bare work function of 4.35 eV for W and W–N nearest across (its joined cell's furthest atom, of N, moved 0.20 Å; less sure, for charge in r²SCAN's own bands and a negative barrier)"], "bonding": "shortest distance across 2.01 Å (W–N, the film's atom first); contacts within 1.17 times their covalent radii and 0.7 Å of both atoms' shortest: W–N 12.4 per nm² at 2.01–2.36 Å, W–Tb 12.4 per nm² at 2.86–3.18 Å", "structure": {"cell_A": [[3.476, 3.476, 0.0], [-3.476, 3.476, 0.0], [0.0, 0.0, 46.08]], "symbols": "Tb N Tb N Tb N Tb N Tb N Tb N Tb N Tb N Tb N Tb N Tb N Tb N Tb N Tb N Tb N Tb N Tb N Tb N W W W W W W W W W W W W W W W W W W W W", "substrate_atoms": 36, "positions_from_the_learned_potential_A": [[-0.0, 6.95, 6.5], [1.73, 1.73, 6.54], [-1.73, 5.21, 8.88], [3.47, 3.47, 8.86], [-0.0, 6.95, 11.32], [-1.74, 5.21, 11.32], [1.74, 1.74, 13.78], [-0.0, 3.48, 13.78], [0.0, 0.0, 16.23], [1.74, 1.74, 16.23], [1.74, 1.74, 18.69], [-0.0, 3.48, 18.69], [0.0, 0.0, 21.15], [1.74, 1.74, 21.15], [-1.74, 5.21, 23.58], [3.47, 3.48, 23.66], [0.0, 6.95, 26.22], [-1.74, 5.21, 26.02], [-0.0, 3.47, 6.5], [1.73, 5.21, 6.54], [-1.73, 1.74, 8.88], [-0.01, 3.47, 8.86], [-0.0, 3.48, 11.32], [1.74, 5.21, 11.32], [-1.74, 1.74, 13.78], [-0.0, 6.95, 13.78], [0.0, 3.48, 16.23], [1.74, 5.21, 16.23], [1.74, 5.21, 18.69], [3.48, 3.48, 18.69], [0.0, 3.48, 21.15], [1.74, 5.21, 21.15], [-1.73, 1.73, 23.5], [-0.0, 3.48, 23.54], [0.0, 3.47, 25.83], [1.74, 5.21, 26.43], [3.47, 3.48, 39.58], [1.74, 1.74, 38.6], [0.86, 4.34, 38.36], [-0.87, 2.61, 38.35], [-0.0, 6.95, 37.16], [1.74, 5.21, 35.87], [-0.87, 4.35, 35.9], [0.87, 2.6, 35.9], [-0.0, 6.95, 34.6], [-1.74, 5.21, 33.34], [0.87, 4.34, 33.34], [-0.87, 2.6, 33.34], [0.0, 6.95, 32.03], [1.74, 5.21, 30.82], [-0.88, 4.35, 30.81], [0.88, 2.6, 30.81], [3.47, 3.47, 29.39], [-1.74, 5.21, 28.06], [0.88, 4.35, 28.42], [-0.88, 2.6, 28.42]], "relaxed_positions_A": [[-0.0, 6.95, 6.5], [1.73, 1.73, 6.54], [-1.73, 5.21, 8.88], [3.47, 3.47, 8.86], [0.0, 6.95, 11.32], [-1.74, 5.21, 11.32], [1.74, 1.74, 13.78], [0.0, 3.48, 13.78], [0.0, 0.0, 16.23], [1.74, 1.74, 16.23], [1.74, 1.74, 18.69], [0.0, 3.48, 18.69], [0.0, 0.0, 21.15], [1.74, 1.74, 21.15], [-1.74, 5.21, 23.59], [3.48, 3.48, 23.63], [0.0, 6.95, 26.22], [-1.74, 5.21, 26.04], [-0.0, 3.47, 6.5], [1.73, 5.21, 6.54], [-1.73, 1.74, 8.88], [-0.01, 3.47, 8.86], [0.0, 3.48, 11.32], [1.74, 5.21, 11.32], [-1.74, 1.74, 13.78], [0.0, 6.95, 13.78], [0.0, 3.48, 16.23], [1.74, 5.21, 16.23], [1.74, 5.21, 18.69], [3.48, 3.48, 18.69], [0.0, 3.48, 21.15], [1.74, 5.21, 21.15], [-1.74, 1.74, 23.54], [-0.0, 3.48, 23.56], [0.0, 3.48, 25.87], [1.74, 5.21, 26.42], [3.47, 3.48, 39.6], [1.74, 1.74, 38.62], [0.87, 4.34, 38.39], [-0.86, 2.61, 38.38], [0.0, 6.95, 37.18], [1.74, 5.21, 35.9], [-0.87, 4.35, 35.93], [0.88, 2.6, 35.93], [0.0, 6.95, 34.62], [-1.74, 5.21, 33.36], [0.87, 4.34, 33.36], [-0.87, 2.61, 33.36], [0.0, 6.95, 32.02], [1.74, 5.21, 30.83], [-0.88, 4.35, 30.83], [0.88, 2.6, 30.83], [3.48, 3.48, 29.4], [-1.74, 5.21, 28.05], [0.88, 4.36, 28.44], [-0.88, 2.59, 28.44]], "largest_force_eV_per_A": 0.021}, "notes_on_the_results": {"warnings": ["The Fermi level has reached r²SCAN's own conduction band, whose carriers hold it back, so the barriers are less sure. The edges are read just behind the relaxed atoms.", "A negative barrier's size isn't reliable, since the edges were corrected after the charge had settled, and the k-mesh misses the band's extremum. It means that there is little or no barrier, and that the other is about the gap."]}, "run_times": ["structure search with the learned potential PET-MAD and D3 (56 atoms): 127 s on 16 vCPUs (AMD EPYC).", "r²SCAN+rVV10 potentials and edges of a bulk crystal in our DFT code (2 atoms): 4 s on 16 vCPUs (AMD EPYC).", "HSE06 band edges of a bulk crystal in our DFT code (2 atoms): 8 s on 16 vCPUs (AMD EPYC).", "r²SCAN+rVV10 relaxation of a slab in our DFT code, 5 runs (20 to 56 atoms): 39 to 206 s each on 16 vCPUs (Intel Xeon).", "r²SCAN+rVV10 single point of a slab in our DFT code, 5 runs (20 to 56 atoms): 39 to 192 s each on 16 vCPUs (Intel Xeon)."]}